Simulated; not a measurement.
{"series": "Adsorption of compounds of Ru on β-Si₃N₄(0001) with 6.0 NH₂ and 6.0 NH per nm²", "what_changes": "the ligands", "about": "These values are gathered from the members' own records, and the series may have further members that aren't given here. A pair of members is compared in the methods that have both. The methods disagree on it if two put it in opposite orders, each by more than any stated margin, and it's otherwise too close to tell if one is within that margin. Signs are counted likewise. A percentage is null where the mean size is within the margin. Agreement between methods doesn't show that they're right.", "quantities": [{"quantity": "adsorption energy, in eV", "methods_and_checks": ["Plane-wave PAW DFT, with one adsorbate in a periodic slab's cell. A learned potential proposed the poses, r²SCAN+rVV10 relaxed the best, and the other functionals took its lowest structure, which they relaxed again on metals and left as it was elsewhere, so another form may be lower in them. Each value is for the lowest structure found in which the adsorbate stays whole, counted from the clean slab and the free adsorbate, and is negative for binding. A member that reacted in every start, or in effect in its lowest structure, is missing. Reactions weren't searched for and no barrier was calculated, so a member with no remark on a lower product may be only metastable too. Members can also differ in their cell, as each one's coverage shows, and unlike surfaces in their slab's thickness and in how fully they're ended."], "members": [{"member": "RuO4", "note": "0.7 per nm²; no bond to the surface; its class is unchecked against measurements; its own record has a doubt", "r²SCAN+rVV10": -0.65, "rev-vdW-DF2": -0.56, "RPBE-D3": -0.7, "HSE06-D3": -0.46}, {"member": "RuCp2", "note": "0.7 per nm²; no bond to the surface; its class is unchecked against measurements", "r²SCAN+rVV10": -0.56, "rev-vdW-DF2": -0.47, "RPBE-D3": -0.57, "HSE06-D3": -0.62, "ωB97M-V": -0.62}, {"member": "Ru(chd)(CO)3", "note": "0.7 per nm²; no bond to the surface; its class is unchecked against measurements", "r²SCAN+rVV10": -0.62, "rev-vdW-DF2": -0.52, "RPBE-D3": -0.63, "HSE06-D3": -0.68, "ωB97M-V": -0.67}, {"member": "RuCpEt(CO)2", "note": "0.7 per nm²; no bond to the surface; its class is unchecked against measurements", "r²SCAN+rVV10": -0.62, "rev-vdW-DF2": -0.54, "RPBE-D3": -0.65, "HSE06-D3": -0.67, "ωB97M-V": -0.63}, {"member": "Ru(dmbd)(CO)3", "note": "0.7 per nm²; hydrogen-bonded; its class is unchecked against measurements", "r²SCAN+rVV10": -0.61, "rev-vdW-DF2": -0.5, "RPBE-D3": -0.62, "HSE06-D3": -0.65, "ωB97M-V": -0.64}, {"member": "Ru(C6H6)(chd)", "note": "0.7 per nm²; no bond to the surface; its class is unchecked against measurements", "r²SCAN+rVV10": -0.68, "rev-vdW-DF2": -0.56, "RPBE-D3": -0.68, "HSE06-D3": -0.73, "ωB97M-V": -0.76}, {"member": "Ru(EtCp)2", "note": "0.7 per nm²; no bond to the surface; its class is unchecked against measurements", "r²SCAN+rVV10": -0.78, "rev-vdW-DF2": -0.68, "RPBE-D3": -0.8, "HSE06-D3": -0.88, "ωB97M-V": -0.85}, {"member": "Ru(EtCp)(dmpd)", "note": "0.7 per nm²; no bond to the surface; its class is unchecked against measurements", "r²SCAN+rVV10": -0.73, "rev-vdW-DF2": -0.62, "RPBE-D3": -0.74, "HSE06-D3": -0.8, "ωB97M-V": -0.8}, {"member": "Ru(acac)3", "note": "0.7 per nm²; hydrogen-bonded; its class is unchecked against measurements", "r²SCAN+rVV10": -1.0, "rev-vdW-DF2": -0.86, "RPBE-D3": -1.01, "HSE06-D3": -1.1, "ωB97M-V": -1.09}], "agreement": {"margin": 0.05, "all methods": {"on_each_member's_sign": {"agree": 9, "disagree": 0}, "on_each_pair's_order": {"agree": 20, "disagree": 3, "too_close_to_tell": 13}}, "rev-vdW-DF2 against r²SCAN+rVV10": {"on_each_member's_sign": {"agree": 9, "disagree": 0}, "on_each_pair's_order": {"agree": 23, "disagree": 0, "too_close_to_tell": 13}, "mean_difference": 0.104, "mean_absolute_difference_as_percent_of_the_mean_size": 15.0, "mean_absolute_difference_in_changes_between_members_as_percent_of_their_mean_size": 14.9}, "RPBE-D3 against r²SCAN+rVV10": {"on_each_member's_sign": {"agree": 9, "disagree": 0}, "on_each_pair's_order": {"agree": 23, "disagree": 0, "too_close_to_tell": 13}, "mean_difference": -0.0167, "mean_absolute_difference_as_percent_of_the_mean_size": 2.4, "mean_absolute_difference_in_changes_between_members_as_percent_of_their_mean_size": 11.0}, "HSE06-D3 against r²SCAN+rVV10": {"on_each_member's_sign": {"agree": 9, "disagree": 0}, "on_each_pair's_order": {"agree": 23, "disagree": 1, "too_close_to_tell": 12}, "mean_difference": -0.0378, "mean_absolute_difference_as_percent_of_the_mean_size": 11.5, "mean_absolute_difference_in_changes_between_members_as_percent_of_their_mean_size": 54.5}, "ωB97M-V against r²SCAN+rVV10": {"on_each_member's_sign": {"agree": 8, "disagree": 0}, "on_each_pair's_order": {"agree": 20, "disagree": 0, "too_close_to_tell": 8}, "mean_difference": -0.0575, "mean_absolute_difference_as_percent_of_the_mean_size": 8.2, "mean_absolute_difference_in_changes_between_members_as_percent_of_their_mean_size": 20.4}}}]}